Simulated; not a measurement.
{"series": "Local modes of v_Zn–H_i(-1) across hosts", "what_changes": "the host", "about": "These values are gathered from the members' own records, and the series may have further members that aren't given here. A pair of members is compared in the methods that have both. The methods disagree on it if two put it in opposite orders, each by more than any stated margin, and it's otherwise too close to tell if one is within that margin. Signs are counted likewise. A percentage is null where the mean size is within the margin. Agreement between methods doesn't show that they're right.", "quantities": [{"quantity": "the harmonic wavenumber of the highest local vibrational mode of the defect's light atoms and their neighbours, in cm⁻¹", "methods_and_checks": ["Plane-wave PAW DFT in VASP, by finite displacements, in cells of 64 to 224 sites. Each method relaxes the defect itself, on one fixed lattice. A mode counts as local only outside the host's phonon bands, so a defect with none may still vibrate faster than one whose mode lies in a gap between them. Another method's value is for the mode that is highest in r²SCAN, though it may not be that method's own highest. It's r²SCAN's value times their ratio, which may be from a smaller cell or fewer k-points. A small v is a vacancy. For modes of H, r²SCAN passed a check against 43 measured lines, mostly stretches, in Si, Ge, III–V and II–VI compounds and oxides. Taking the anharmonic fundamental where one is given, it was 3.3% off on average and 12% at worst, and its changes between defects in one host were 15% off, with the right sign in all 61 that were over 3%. Ten of those stretches have only a harmonic value, which was 5% too high on average. With the same anharmonic shifts, HSE06 was about 4% off (mostly too high), PBEsol 6% (mostly too low) and RPBE 3%."], "members": [{"member": "crystalline InGaZnO₄, with Ga and Zn ordered in rows", "note": "In r²SCAN it lies 406% above the host's phonon bands. The light atom with the largest share is H (94%), which is nearest to O at 0.98 Å.", "r²SCAN": 3530.0, "HSE06": 3620.0, "PBEsol": 3368.0, "RPBE": 3438.0}, {"member": "wurtzite ZnO", "note": "In r²SCAN it lies 496% above the host's phonon bands. The light atom with the largest share is H (94%), which is nearest to O at 0.98 Å.", "r²SCAN": 3481.0, "HSE06": 3581.0, "PBEsol": 3332.0, "RPBE": 3358.0}, {"member": "zinc-blende ZnS", "note": "In r²SCAN it lies 611% above the host's phonon bands. The light atom with the largest share is H (97%), which is nearest to S at 1.36 Å.", "r²SCAN": 2500.0, "HSE06": 2538.0, "PBEsol": 2344.0, "RPBE": 2434.0}, {"member": "zinc-blende ZnSe", "note": "In r²SCAN it lies 812% above the host's phonon bands. The light atom with the largest share is H (99%), which is nearest to Se at 1.48 Å.", "r²SCAN": 2265.0, "HSE06": 2287.0, "PBEsol": 2096.0, "RPBE": 2175.0}, {"member": "zinc-blende ZnTe", "note": "In r²SCAN it lies 889% above the host's phonon bands. The light atom with the largest share is H (99%), which is nearest to Te at 1.67 Å.", "r²SCAN": 2013.0, "HSE06": 2028.0, "PBEsol": 1835.0, "RPBE": 1897.0}], "agreement": {"margin": 10.0, "all methods": {"on_each_member's_sign": {"agree": 5, "disagree": 0}, "on_each_pair's_order": {"agree": 10, "disagree": 0}}, "HSE06 against r²SCAN": {"on_each_member's_sign": {"agree": 5, "disagree": 0}, "on_each_pair's_order": {"agree": 10, "disagree": 0}, "mean_difference": 53.0, "mean_absolute_difference_as_percent_of_the_mean_size": 1.9, "mean_absolute_difference_in_changes_between_members_as_percent_of_their_mean_size": 5.6}, "PBEsol against r²SCAN": {"on_each_member's_sign": {"agree": 5, "disagree": 0}, "on_each_pair's_order": {"agree": 10, "disagree": 0}, "mean_difference": -163.0, "mean_absolute_difference_as_percent_of_the_mean_size": 5.9, "mean_absolute_difference_in_changes_between_members_as_percent_of_their_mean_size": 1.7}, "RPBE against r²SCAN": {"on_each_member's_sign": {"agree": 5, "disagree": 0}, "on_each_pair's_order": {"agree": 10, "disagree": 0}, "mean_difference": -97.4, "mean_absolute_difference_as_percent_of_the_mean_size": 3.5, "mean_absolute_difference_in_changes_between_members_as_percent_of_their_mean_size": 3.3}}}]}